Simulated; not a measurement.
{"formula": "BaSrTi2O6", "space_group": "Fm-3m", "property": "the gap and the moments in a hybrid functional", "method": {"name": "a hybrid functional, starting from the crystal as relaxed in r²SCAN", "program": "dft", "settings": {"hybrid": "r2SCANh"}, "run_in": "r²SCANh", "as_run": ["The DFT code calculated the crystal as relaxed in r²SCAN, with no atom moved, in r²SCANh, which has 10% exact exchange at every range, with the rest of exchange and correlation from r²SCAN."], "in_general": "Bands and any moments are made self-consistent in the hybrid from the ground state's magnetic order, with atoms held and without spin–orbit coupling. The less a crystal screens, the more exact exchange it needs. In our tests against 125 nonmagnetic solids' measured gaps, HSE06 was mostly nearer where PBE0 gave under 5 eV, which averaged 0.5 too wide. PBE0 was nearer above. Beyond 6.5 eV both fell short. The DFT code gives the levels and the moments, and our own scripts find the band edges among them.", "caveats": ["The real crystal has Ba and Sr at random. This is an ordered cubic model of it, in which they alternate."]}, "notes": ["The DFT code calculated the crystal as relaxed in r²SCAN, with no atom moved, in r²SCANh, which has 10% exact exchange at every range, with the rest of exchange and correlation from r²SCAN."], "values": {"band_gap_by_r²SCANh_in_eV": 3.03}, "structure": {"cell": {"a": 7.905}, "sites": [["Ba", "4a", 0, 0, 0], ["Sr", "4b", 0.5, 0.5, 0.5], ["Ti", "8c", 0.25, 0.25, 0.25], ["O", "24d", 0, 0.25, 0.25]], "relaxed_in": "r²SCAN", "starting_structure": "a guess, made by putting Sr on some of the Ba sites of a supercell of BaTiO3"}, "notes_on_the_results": {"notes": ["Band gap (r²SCANh): 3.03 eV, direct, at Γ. r²SCAN's own gap is 2.21 eV, and direct."]}, "run_times": {"this_calculation": ["r²SCANh single point (10 atoms, 4×4×4 k-mesh): 5 s on 16 vCPUs (AMD EPYC)."]}}